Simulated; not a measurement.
{"property": "binding of a point defect to a dislocation", "host": "W", "host_structure": "bcc", "dislocation": "1/2⟨111⟩ 71° mixed dislocation", "burgers_vector": "1/2⟨111⟩, 2.73 Å long", "line": "⟨111⟩", "glide_plane": "{110}", "defect": "Au in place of W", "series": ["Substitutes for W, and its vacancy, at the 1/2⟨111⟩ 71° mixed dislocation in W, by defect", "Au in place of W at the dislocations of W, by dislocation", "Substitutional Au at the 1/2⟨111⟩ 71° mixed dislocation in bcc elements, by host"], "definition": "The defect's energy in the perfect crystal less that at its best place found at the core, each over the same cell without it, so that a positive value means attraction. The defect is defined by the atoms added and removed, and may take any shape.", "cell": "A periodic cell of 609 atoms, 8.2 Å long along the line, has two straight dislocations of opposite sign. Each lies 22 Å from the nearest other, and the cell was strained to cancel its mean normal stresses across the line, which leaves shear stresses of up to 0.9 GPa. One dislocation takes the defect.", "method": "Plane-wave PAW DFT in our DFT code, at 0 K, with no vibrations or spin–orbit coupling. Every run has a cutoff of 330 eV (the middle of its fade, and below the program's default for many elements), with our DFT code's larger frozen core for W, and Gaussian smearing of 0.25 eV. PBEsol relaxed the structures, at its own lattice. The values in r²SCAN and RPBE are single points on those, scaled to each one's own volume. Each supercell's energy follows our DFT code's search for lower electronic states, magnetic ones included. The reference is a perfect supercell of 216 atoms with the same length along the line. Forces are under 0.02 eV/Å, with the atoms over 11 Å across the line from the defect held, on a 1×1×2 k-mesh that is shifted by a quarter step. Half-shifted meshes of 2×2×8 and 3×3×8 in the two cells, run from the same moments with no new search, change PBEsol's binding by -0.09 eV, which is added to each method's value. They also decide between places within 0.08 eV.", "search": "At the core the learned potential PET-MAD made 31 relaxations, from unlike sites and from random leaps. DFT relaxed 6 structures: the lowest of those and some sites picked for their strain or bonding. The perfect crystal was searched likewise, with 1 in DFT.", "known_errors": "This kind of calculation narrowly missed its check against measurements. r²SCAN gave 9 of 13 bindings within a factor of 1.5 (median error 18%), while H in Al, N in Fe, O in Ta and Ag in Al were 36 to 70% too weak. Differences between like cases had 13 of 16 signs right, but a median error of 53%, where 50% was allowed. That covers only the hosts Al, Fe, Ni, Cu, Ag, Ta and W. In a test with embedded-atom potentials, this cell bound a vacancy 9% more strongly in W and 9% more strongly in Fe than a cell over twice as wide. In 5 DFT repeats, a line at least half as long again changed the binding by 0.015 eV (3%) on average. In 11 random cases, a search twice as wide and from another seed changed none by over 0.03 eV (3%). On nine bindings in Al, Cu, Mo and W, eight of them in smaller cells, r²SCAN in VASP differed by 0.012 eV (2%) on average, and by at most 0.035 eV (9%). On 27 in Al, Nb and Ta it differed by 0.029 eV (4%) on average, and most for Fe, whose moments differed too: by 0.12 eV (14%) in Ta, and by 0.23 eV in Nb, where our DFT code found no binding. In 58 tests of r²SCAN, PBEsol and RPBE on small cells, these settings gave forces within 0.5% of those at 600 eV with the default cores.", "binding_energy_eV": {"PBEsol": 1.36, "r²SCAN": 1.39, "RPBE": 1.33}, "agreement": "All find attraction. They span 0.06 eV, or 4% of their mean size.", "by_place": {"about": "PBEsol's binding at each unlike place that it relaxed, on the relaxations' mesh, plus the finer meshes' change of the best place's binding. So the other rows can be 0.1 eV off.", "columns": ["x from the core's middle (Å)", "y", "the clean site's volume (% over the crystal's)", "nearest atoms", "binding (eV)"], "rows": [[-0.9, 1.9, 13.0, "10 W at 2.63–3.13 Å", 1.36], [1.0, 1.9, 12.7, "10 W at 2.63–3.16 Å", 1.34], [-1.2, -0.4, -3.1, "11 W at 2.56–3.16 Å", 0.95], [1.2, -0.4, -2.9, "11 W at 2.55–3.16 Å", 0.93], [-16.2, 0.2, -0.1, "14 W at 2.77–3.13 Å", 0.0, "between the dislocations"], [0.0, -2.8, -5.1, "14 W at 2.67–3.13 Å", -0.04]]}, "structures_in_PBEsol": {"about": "Of the main states. Atoms are given in Å from the guest, with z along the line, and at the core y normal to {110}. The crystal's nearest neighbours are 2.73 Å apart. A Löwdin charge depends on its basis, and suits only a comparison of the two places.", "clean_core": {"atoms_unlike_the_crystal's_by_common_neighbour_analysis_in_2.73_ang_of_line": {"other": 4}}, "at_the_core": {"ang_from_the_core's_middle": 2.1, "side": "away from the extra half-plane (stretched)", "clean_site's_Voronoi_volume_percent_over_the_crystal's": 13.0, "nearest_atoms": "10 W at 2.63–3.13 Å", "ang_off_its_site": 0.7, "host_atoms_that_moved_over_0.3_bonds": 0, "Lowdin_charge_e": 0.6, "moment_added_to_the_cell_muB": 0.0, "atoms": ["Au 0.00 0.00 0.00", "W 1.03 2.25 -0.90", "W -0.30 -2.35 -1.32", "W -0.26 -2.35 1.43", "W -0.78 0.02 2.65", "W -0.72 -0.01 -2.83", "W 2.69 0.03 1.16", "W -1.85 2.18 0.85", "W 0.97 2.12 1.88", "W 2.63 0.07 -1.61", "W 2.06 -2.32 -0.42", "W -1.85 2.20 -1.86", "W -2.64 -2.19 0.58", "W -3.46 0.12 -1.08", "W -3.49 0.13 1.65", "W 2.07 -2.33 2.31", "W -2.66 -2.22 -2.15"]}, "in_the_perfect_crystal": {"nearest_atoms": "14 W at 2.77–3.13 Å", "ang_off_its_site": 0.0, "host_atoms_that_moved_over_0.3_bonds": 0, "Lowdin_charge_e": 0.66, "moment_added_to_the_cell_muB": 0.0, "atoms": ["Au 0.00 0.00 0.00", "W 0.00 0.00 -2.77", "W 0.00 0.00 2.77", "W -1.31 -2.27 0.93", "W -2.62 0.00 -0.92", "W 2.62 0.00 0.93", "W 1.31 -2.27 -0.92", "W 1.31 2.27 -0.92", "W -1.31 2.28 0.93", "W 1.28 -2.21 1.81", "W -1.28 -2.21 -1.81", "W -1.28 2.21 -1.80", "W -2.55 0.00 1.81", "W 2.56 0.00 -1.81", "W 1.28 2.21 1.81"]}}, "run_times": ["PBEsol relaxation of the host alone in the dipole's cell, with a search for lower electronic states, in our DFT code (609 atoms): 134 s on one H200.", "a search of a defect's sites and shapes, with the learned potential PET-MAD, 2 runs (216 to 609 atoms): 64 to 166 s each on 16 vCPUs (AMD EPYC).", "PBEsol relaxation of the defect in the dipole's cell, with a search for lower electronic states, in our DFT code, 6 runs (609 atoms): 120 to 135 s each on one H100.", "PBEsol single point of the host alone in the dipole's cell, on a finer mesh, in our DFT code (609 atoms): 82 s on one H100.", "PBEsol single point of the defect in the dipole's cell, on a finer mesh, in our DFT code, 2 runs (609 atoms): 90 s each on one H100.", "r²SCAN single point of the defect in the dipole's cell, with a search for lower electronic states, in our DFT code (609 atoms): 194 s on one H100.", "r²SCAN single point of the host alone in the dipole's cell, with a search for lower electronic states, in our DFT code (609 atoms): 190 s on one H200.", "RPBE single point of the defect in the dipole's cell, with a search for lower electronic states, in our DFT code (609 atoms): 110 s on one H100.", "RPBE single point of the host alone in the dipole's cell, with a search for lower electronic states, in our DFT code (609 atoms): 99 s on one H100.", "PBEsol relaxation of the host alone in the perfect supercell, with a search for lower electronic states, in our DFT code (216 atoms): 1,036 s on 8 vCPUs (AMD EPYC).", "PBEsol relaxation of the defect in the perfect supercell, with a search for lower electronic states, in our DFT code (216 atoms): 22 s on one H100.", "PBEsol single point of the host alone in the perfect supercell, on a finer mesh, in our DFT code (216 atoms): 25 s on one H200.", "PBEsol single point of the defect in the perfect supercell, on a finer mesh, in our DFT code (216 atoms): 23 s on one H100.", "r²SCAN single point of the defect in the perfect supercell, with a search for lower electronic states, in our DFT code (216 atoms): 28 s on one H100.", "r²SCAN single point of the host alone in the perfect supercell, with a search for lower electronic states, in our DFT code (216 atoms): 1,299 s on 8 vCPUs (AMD EPYC).", "RPBE single point of the defect in the perfect supercell, with a search for lower electronic states, in our DFT code (216 atoms): 19 s on one H100.", "RPBE single point of the host alone in the perfect supercell, with a search for lower electronic states, in our DFT code (216 atoms): 767 s on 8 vCPUs (AMD EPYC)."]}